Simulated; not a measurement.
{"formula": "Fr2PaTe3", "space_group": "C2/m", "property": "magnetic ordering temperature, exchange couplings and magnons", "method": {"name": "r²SCAN linear response, with a classical Monte Carlo", "program": "The DFT code and UppASD 6.0.2", "known_error": "Our tests had too few crystals with such spins to give its error."}, "notes": ["The spins are turned slightly, with all the electrons free to relax, and the energy is mapped on E = −Σ J e·e over pairs of unit vectors, so a positive J favours parallel spins.", "The response is on a k-mesh of 63 points, with 132 empty bands and a smearing of 0.05 eV.", "The Curie–Weiss temperature is much rougher than an ordering temperature, and can have the wrong sign where couplings compete.", "With the same couplings, quantum spins S would have mean-field and Curie–Weiss temperatures (S + 1)/S times as large as these classical ones.", "The remaining notes are on the crystal's structure and ground state.", "Nearly all the compounds of Fr from which the hull is built are copies of like elements' compounds, so a missing competing phase is likelier than usual.", "Few compounds of Pa have been made, so a missing competing phase is likelier than usual.", "A partly filled 5f shell has several states in r²SCAN, and a calculation can end in one that is up to 0.1 eV per atom above the lowest, with another gap and another ranking of the magnetic orders.", "With moments on an open 5f shell, the gap in r²SCAN+rVV10 was typically one to two thirds of HSE06's in our tests, both without spin–orbit coupling, which may narrow them.", "With spin–orbit coupling a gap in r²SCAN+rVV10 is usually too narrow, so it needn't be nearer the real one than the gap without.", "r²SCAN+rVV10 can choose the wrong magnetic order, or give one to a crystal that really has none."], "caution": "Some of these results are doubtful; see the notes after them.", "values": {"neel_temperature_K": null}, "structure": {"cell": {"a": 8.418, "b": 14.486, "c": 9.424, "beta": 107.4}, "sites": [["Fr", "2a", 0, 0, 0], ["Fr", "2d", 0, 0.5, 0.5], ["Fr", "4g", 0, 0.3553, 0], ["Pa", "4h", 0, 0.1688, 0.5], ["Te", "4i", 0.1754, 0, 0.6895], ["Te", "8j", 0.2353, 0.1958, 0.2997]], "relaxed_in": "r²SCAN+rVV10", "starting_structure": "a guess, made by putting other elements into another crystal's structure, with its cell estimated from like compounds, by learned potentials and a fit to DFT's volumes"}, "ground_state": {"method": "r²SCAN+rVV10", "program": "dft", "energy_above_hull_meV_per_atom": 0, "magnetic_order": "antiferromagnetic"}, "notes_on_the_results": {"notes": ["Because of the f moments of Pa, none of the figures below is given as a value.", "In this calculation it is an insulator. Its spins are Pa 1.02 μB, with what they induce around them. Spin–orbit coupling is left out, and the functional describes the f moments of Pa badly, so what follows may be far from the truth.", "The chief couplings in meV, each with the first atom's number of such neighbours and how their spins lie: Pa–Pa −1.23 (2 at 4.82 Å, opposed), −1.35 (1 at 4.89 Å, opposed), −0.09 (4 at 8.38 Å, parallel), −0.11 (2 at 8.42 Å, parallel).", "All of one atom's couplings add up to: Pa +3.28 meV. In such a sum each counts as positive where it favours this order. The model fades them out between 7 and 14 Å, and each sum is of the faded ones, though the chief couplings are given whole. In the model, parallel spins lie 3.8 meV per spin above this order, with the structure held.", "In the model this order is stable against every small turn, so no spiral, canting or other order lies lower.", "In a classical Monte Carlo (UppASD) it orders at 3.5 K, against 13 K in mean field. In one direction its order has next to no stiffness, since its layers or chains are hardly coupled or since couplings cancel, and a lone layer or chain of such spins never quite orders. So the Monte Carlo's figure is only an estimate: the temperature at which the order spreads across the finite sample that was simulated, or across one of its layers. Whether and where the real crystal orders would depend on its anisotropy and on quantum fluctuations, which are left out. The Curie–Weiss temperature is −17 K for these classical spins.", "Magnons, by UppASD's linear spin-wave theory without anisotropy: their band is 5.9 meV wide, and long waves travel at 3.1 km/s in the fastest direction. The long waves' speed in the slowest direction couldn't be settled.", "In our tests this response put near neighbours' couplings up to about 4 meV too far in favour of the order that it started from. With couplings as weak as these, that can decide whether the order is stable, and raise its temperature and its magnons' energies and speeds.", "The remaining notes are on the crystal's structure and ground state.", "The ground state's moments on protactinium are the spins alone, without the orbital moments that spin–orbit coupling brings. The real moments on protactinium, and their order, may be quite different, or they may vanish."]}, "run_times": {"this_property": ["r²SCAN single point (12 atoms, 30 k-points, spin-polarised, light settings): 3.2 min on 4 vCPUs (Intel Xeon).", "r²SCAN single point with exchange couplings (12 atoms, 63 k-points, spin-polarised): 8.9 min on 32 vCPUs (Intel Xeon).", "UppASD, classical Heisenberg Monte Carlo temperature scan with the model's ground state and spin waves (2 spins and 42 couplings per cell, supercells of some thousands of spins): 50 s on 16 vCPUs (AMD EPYC).", "Together these used 5.2 vCPU-hours."]}}